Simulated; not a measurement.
{"formula": "YMg5Ni2", "space_group": "Immm", "property": "plasma frequency and Fermi velocity", "method": {"name": "r²SCAN", "program": "The DFT code and BoltzTraP2 26.3.1", "known_error": "In our tests on 28 metals, its plasma frequencies missed the measured ones by 13% in the median and were mostly too high, most of all in the magnets Fe and FeSn, at 1.7 and 2.6 times the measured."}, "notes": ["BoltzTraP2 interpolated the bands from 4017 irreducible k-points. The sums over the Fermi surface are at 300 K, without spin–orbit coupling. The plasma frequency is Drude's, unscreened. All electrons are taken to have one mean free path λ, which isn't calculated. Correlations that make electrons heavier are left out."], "structure": {"cell": {"a": 4.093, "b": 8.083, "c": 9.535}, "sites": [["Y", "2a", 0, 0, 0], ["Mg", "2d", 0.5, 0, 0.5], ["Mg", "8l", 0, 0.1846, 0.3358], ["Ni", "4j", 0.5, 0, 0.2252]], "relaxed_in": "r²SCAN", "starting_structure": "a guess, made by putting other elements into a known structure and scaling its cell"}, "values": {"plasma_frequency_eV": 5.04, "rms_fermi_velocity_1e5_m_per_s": 5.88, "resistivity_times_mean_free_path_1e-16_ohm_m2": 12.1, "lowest_plasma_frequency_eV": 4.7, "highest_plasma_frequency_eV": 5.28, "resistivity_times_mean_free_path_along_best_axis_1e-16_ohm_m2": 10.4, "resistivity_times_mean_free_path_along_worst_axis_1e-16_ohm_m2": 15.0}, "ground_state": {"method": "r²SCAN", "program": "dft", "energy_above_hull_meV_per_atom": 68, "magnetic_order": "none"}, "notes_on_the_results": {"notes": ["The plasma frequency is 5.28 eV along a, 5.12 along c and 4.70 along b, with a root mean square of 5.04. On their own k-mesh, these sums have 0.56 states per eV and atom at the Fermi level.", "The resistivity times λ is 10.4 × 10⁻¹⁶ Ω m² along a, 11.8 along c and 15.0 along b, with a harmonic mean of 12.1."]}, "run_times": {"this_property": ["r²SCAN single point with band energies (8 atoms, 320 k-points, bands at 98 k-points): 18 s on 4 vCPUs (AMD EPYC).", "r²SCAN single point with band energies, 10 runs (8 atoms, 320 k-points): from 9 s (bands at 320 k-points) to 24 s (bands at 1,491 k-points) on 16 vCPUs (AMD EPYC), summing to 2.4 min.", "BoltzTraP2, band interpolation and Boltzmann transport, 4 runs (8 atoms, 6 bands): from 5 s (98 irreducible k-points) to 15 s (1,491 irreducible k-points) on 4 vCPUs (AMD EPYC), summing to 37 s.", "BoltzTraP2, band interpolation and Boltzmann transport (8 atoms, 6 bands, 4,017 irreducible k-points): 74 s on 32 vCPUs (AMD EPYC).", "Together these used 81 vCPU-minutes."]}}